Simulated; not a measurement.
{"series": "Adsorption of the compounds MMe3 on Si₀.₅Ge₀.₅(100)-(2×1), with one H on each dimer atom", "what_changes": "the central atom M", "about": "These values are gathered from the members' own records, and the series may have further members that aren't given here. A pair of members is compared in the methods that have both. The methods disagree on it if two put it in opposite orders, each by more than any stated margin, and it's otherwise too close to tell if one is within that margin. Signs are counted likewise. A percentage is null where the mean size is within the margin. Agreement between methods doesn't show that they're right.", "quantities": [{"quantity": "adsorption energy, in eV", "methods_and_checks": ["Plane-wave PAW DFT, with one adsorbate in a periodic slab's cell. A learned potential proposed the poses, r²SCAN+rVV10 relaxed the best, and the other functionals took its lowest structure, which they relaxed again on metals and left as it was elsewhere, so another form may be lower in them. Each value is for the lowest structure found in which the adsorbate stays whole, counted from the clean slab and the free adsorbate, and is negative for binding. A member that reacted in every start, or in effect in its lowest structure, is missing. Reactions weren't searched for and no barrier was calculated, so a member with no remark on a lower product may be only metastable too. Members can also differ in their cell, as each one's coverage shows, and unlike surfaces in their slab's thickness and in how fully they're ended."], "members": [{"member": "BMe3", "note": "0.8 per nm²; no bond to the surface; its class is unchecked against measurements", "r²SCAN+rVV10": -0.3, "rev-vdW-DF2": -0.28, "RPBE-D3": -0.27, "HSE06-D3": -0.38, "ωB97M-V": -0.38}, {"member": "AlMe3", "note": "0.8 per nm²; Al partly bonded to the surface's H at 1.98 Å; counted from the monomer, though its vapour can be largely dimers; the search also met a lower product of a reaction, at -0.95 eV in r²SCAN+rVV10; its class is unchecked against measurements", "r²SCAN+rVV10": -0.55, "rev-vdW-DF2": -0.51, "RPBE-D3": -0.48, "HSE06-D3": -0.68, "ωB97M-V": -0.61}, {"member": "GaMe3", "note": "0.8 per nm²; Ga partly bonded to the surface's H at 2.05 Å; the search also met a lower product of a reaction, at -0.83 eV in r²SCAN+rVV10; its class is unchecked against measurements", "r²SCAN+rVV10": -0.5, "rev-vdW-DF2": -0.45, "RPBE-D3": -0.42, "HSE06-D3": -0.61, "ωB97M-V": -0.54}, {"member": "InMe3", "note": "0.8 per nm²; In partly bonded to the surface's H at 2.22 Å; the search also met a lower product of a reaction, at -0.97 eV in r²SCAN+rVV10; its class is unchecked against measurements", "r²SCAN+rVV10": -0.54, "rev-vdW-DF2": -0.48, "RPBE-D3": -0.44, "HSE06-D3": -0.67, "ωB97M-V": -0.58}], "agreement": {"margin": 0.05, "all methods": {"on_each_member's_sign": {"agree": 4, "disagree": 0}, "on_each_pair's_order": {"agree": 3, "disagree": 0, "too_close_to_tell": 3}}, "rev-vdW-DF2 against r²SCAN+rVV10": {"on_each_member's_sign": {"agree": 4, "disagree": 0}, "on_each_pair's_order": {"agree": 3, "disagree": 0, "too_close_to_tell": 3}, "mean_difference": 0.0425, "mean_absolute_difference_as_percent_of_the_mean_size": 9.0, "mean_absolute_difference_in_changes_between_members_as_percent_of_their_mean_size": 16.5}, "RPBE-D3 against r²SCAN+rVV10": {"on_each_member's_sign": {"agree": 4, "disagree": 0}, "on_each_pair's_order": {"agree": 3, "disagree": 0, "too_close_to_tell": 3}, "mean_difference": 0.07, "mean_absolute_difference_as_percent_of_the_mean_size": 14.8, "mean_absolute_difference_in_changes_between_members_as_percent_of_their_mean_size": 27.8}, "HSE06-D3 against r²SCAN+rVV10": {"on_each_member's_sign": {"agree": 4, "disagree": 0}, "on_each_pair's_order": {"agree": 3, "disagree": 0, "too_close_to_tell": 3}, "mean_difference": -0.113, "mean_absolute_difference_as_percent_of_the_mean_size": 23.8, "mean_absolute_difference_in_changes_between_members_as_percent_of_their_mean_size": 21.5}, "ωB97M-V against r²SCAN+rVV10": {"on_each_member's_sign": {"agree": 4, "disagree": 0}, "on_each_pair's_order": {"agree": 3, "disagree": 0, "too_close_to_tell": 3}, "mean_difference": -0.055, "mean_absolute_difference_as_percent_of_the_mean_size": 11.6, "mean_absolute_difference_in_changes_between_members_as_percent_of_their_mean_size": 17.7}}}]}